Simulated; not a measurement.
{"material": "Fm-3m GeTe(100) on P6₃/mmc BN(0001)", "family": "junctions of semiconductors and insulators", "design": {"substrate": "BN", "film": "GeTe Fm-3m", "fit": 1}, "method": "One abrupt interface between two stoichiometric slabs in vacuum, at 0 K, with the film strained to the substrate. Indices are on the axes of each space group's standard setting. Each crystal was relaxed beforehand in r²SCAN+rVV10 in VASP. The learned potential PET-MAD ranked its faces and endings, and with D3 chose the arrangement, and but for magnetic metals and some other magnets set the film's thinning and inner displacements and each slab's far face, which DFT holds as they are. r²SCAN+rVV10 in our DFT code (PAW, 480 eV, dipole correction) relaxed up to 6 Å on each side of the interface, and the same atoms of each slab alone, for up to three pairs of endings. The values are those of the pair with the highest work of separation less the cost of its two cuts, which is the potential's less what the bare slabs gain in DFT. Band edges are those of the unstrained bulk crystals in HSE06, plus any spin–orbit shift from r²SCAN in VASP, lined up by the atoms' potentials in each slab's middle, and followed to the interface along any field there.", "check_against_measurements": {"summary": "The valence offsets were compared with published measurements on 103 pairs, whatever face was measured, and the conduction offsets on 40, many of them derived from measured gaps. They were 0.91 and 0.93 eV off (root mean square). Half of the valence offsets were within 0.38 eV, but 19 missed by over 1 eV, and the worst by 3.9 eV. Sorted afterwards, those with a face that is said to be made neutral by a partly filled plane, or with a warning of a field, did no better than predicting no change, and those with a gap of over 6 eV were about 1.2 eV off. The work and the dipole are unchecked. About a fifth of the library was added after this comparison: most of its magnets, ordered alloys and semimetals, every crystal of over 24 atoms, and those with Pr, Nd or a noble gas.", "properties": {"valence offset": {"bar": "missed, with a mean error in a change of 0.92 eV, against a bar of 0.35 and 1.76 for predicting no change", "least_change_taken_as_resolved": "0.95 eV"}, "conduction offset": {"bar": "missed, with a mean error in a change of 0.70 eV, against a bar of 0.35 and 1.42 for predicting no change", "least_change_taken_as_resolved": "0.95 eV"}}}, "known_limit": "Our DFT code often warns that a k-mesh, which is shifted off Γ, lacks the crystal's symmetry. For 107 bulk crystals with that warning, the HSE06 gaps were within 0.1 eV of VASP's. Its effect on the slabs is untested.", "warnings": ["Spin–orbit coupling may close or invert GeTe's gap, which these edges don't allow for, so they may be out by a few tenths of an eV.", "Nothing tests how far the two crystals would react in time, or whether this interface could be grown. Other faces, endings or oxygen contents can give very different values."], "substrate": {"formula": "BN", "space_group": "P6_3/mmc", "lattice_lengths_A": [2.502, 2.502, 6.471], "face": "(0001)", "cells_in_the_ending": 1, "outer_planes_before_relaxing": "BN, BN at 3.2 Å", "on_the_relaxed_bare_face": "each element's outermost atom lies at a depth of 0.0 Å for B and 0.0 Å for N", "hse06_gap_eV": 5.52, "r2scan_rvv10_gap_without_spin_orbit_coupling_eV": 4.72, "spin_orbit_coupling_included": false, "bare_ionisation_energy_eV": 6.58, "bare_electron_affinity_eV": 1.06}, "film": {"formula": "GeTe", "space_group": "Fm-3m", "lattice_lengths_A": [5.945, 5.945, 5.945], "face": "(100)", "cells_in_the_ending": 1, "outer_planes_before_relaxing": "GeTe, GeTe at 3.0 Å", "on_the_relaxed_bare_face": "each element's outermost atom lies at a depth of 0.0 Å for Te and 0.2 Å for Ge", "note": "The lattice lengths are the unstrained crystal's, and the bare levels the strained film's.", "hse06_gap_eV": 0.28, "r2scan_rvv10_gap_without_spin_orbit_coupling_eV": 0.12, "spin_orbit_coupling_included": true, "bare_ionisation_energy_eV": 4.32, "bare_electron_affinity_eV": 4.03}, "fit": "3 cells of GeTe(100) on 10 of BN(0001), with [011] along [1-100], in 54.2 Å² and 168 atoms; the film is strained by +3.1% and −0.8% in the plane and +0.1% along its normal", "values": {"valence_offset_eV": 2.55, "conduction_offset_eV": -2.69, "work_of_separation_J_per_m2": 0.34, "shortest_distance_across_A": 3.62, "interface_dipole_eV": 0.28, "alignment": "straddling (type I), with the lower conduction edge in GeTe and the higher valence edge in GeTe"}, "standard_errors": {}, "definitions": {"valence_offset_eV": "The film's valence edge less the substrate's.", "conduction_offset_eV": "The film's conduction edge less the substrate's.", "work_of_separation_J_per_m2": "The energy to part the interface into two relaxed slabs, with the film still strained.", "shortest_distance_across_A": "The shortest distance between an atom of the substrate and one of the film.", "interface_dipole_eV": "How far joining raises the film's levels against the substrate's, from where a common vacuum level puts them."}, "search": ["the learned potential PET-MAD, with D3's dispersion, relaxed 32 placings, and has a work of separation of 0.32 J/m² for this one", "BN ends, before relaxing and in one cell of its face, in BN, BN at 3.2 Å", "GeTe ends, before relaxing and in one cell of its face, in GeTe, GeTe at 3.0 Å"], "other_endings": [], "bonding": "shortest distance across 3.62 Å (Te–B, the film's atom first); contacts within 1.17 times their covalent radii and 0.7 Å of both atoms' shortest: none", "structure": {"cell_A": [[0.0, 4.334, 0.0], [-12.511, 0.0, 0.0], [0.0, 0.0, 56.0]], "symbols": "B N B N B N B N B N B N B N B N B N B N B N B N B N B N B N B N B N B N B N B N B N B N B N B N B N B N B N B N B N B N B N B N B N B N B N B N B N B N B N B N B N B N B N B N B N B N B N B N B N B N B N B N B N B N B N B N B N B N B N B N Ge Te Ge Te Ge Te Ge Te Ge Te Ge Te Ge Te Ge Te Ge Te Ge Te Ge Te Ge Te Ge Te Ge Te Ge Te Ge Te Ge Te Ge Te Ge Te Ge Te Ge Te Ge Te Ge Te Ge Te", "substrate_atoms": 120, "positions_from_the_learned_potential_A": [[-9.99, 1.44, 7.48], [-8.74, 0.72, 7.48], [-8.77, 0.71, 10.8], [-10.02, 1.44, 10.8], [-10.01, 1.44, 14.17], [-8.76, 0.72, 14.17], [-8.76, 0.72, 17.41], [-10.01, 1.44, 17.41], [-10.0, 1.46, 20.76], [-8.75, 0.74, 20.76], [-8.77, 0.76, 24.12], [-10.02, 1.49, 24.14], [-11.24, 3.61, 7.48], [-9.99, 2.89, 7.48], [-10.02, 2.88, 10.8], [-11.27, 3.6, 10.8], [-11.26, 3.61, 14.17], [-10.01, 2.89, 14.17], [-10.01, 2.89, 17.41], [-11.26, 3.61, 17.41], [-11.25, 3.63, 20.77], [-10.0, 2.9, 20.77], [-10.02, 2.93, 24.13], [-11.27, 3.65, 24.12], [-7.49, 1.44, 7.48], [-6.24, 0.72, 7.48], [-6.27, 0.71, 10.8], [-7.52, 1.44, 10.8], [-7.51, 1.44, 14.17], [-6.26, 0.72, 14.17], [-6.26, 0.72, 17.41], [-7.51, 1.44, 17.41], [-7.5, 1.46, 20.77], [-6.25, 0.74, 20.76], [-6.26, 0.76, 24.1], [-7.52, 1.48, 24.09], [-8.74, 3.61, 7.48], [-7.49, 2.89, 7.48], [-7.52, 2.88, 10.8], [-8.77, 3.6, 10.8], [-8.76, 3.61, 14.17], [-7.51, 2.89, 14.17], [-7.51, 2.89, 17.41], [-8.76, 3.61, 17.41], [-8.75, 3.63, 20.77], [-7.5, 2.9, 20.76], [-7.52, 2.93, 24.11], [-8.77, 3.65, 24.12], [-4.99, 1.44, 7.48], [-3.74, 0.72, 7.48], [-3.76, 0.71, 10.8], [-5.01, 1.44, 10.8], [-5.0, 1.44, 14.17], [-3.75, 0.72, 14.17], [-3.75, 0.72, 17.41], [-5.0, 1.44, 17.41], [-5.0, 1.46, 20.76], [-3.75, 0.74, 20.76], [-3.76, 0.76, 24.11], [-5.01, 1.48, 24.11], [-6.24, 3.61, 7.48], [-4.99, 2.89, 7.48], [-5.01, 2.88, 10.8], [-6.27, 3.6, 10.8], [-6.26, 3.61, 14.17], [-5.0, 2.89, 14.17], [-5.0, 2.89, 17.41], [-6.26, 3.61, 17.41], [-6.25, 3.63, 20.76], [-5.0, 2.9, 20.76], [-5.01, 2.93, 24.11], [-6.26, 3.65, 24.11], [-2.49, 1.44, 7.48], [-1.23, 0.72, 7.48], [-1.26, 0.71, 10.8], [-2.51, 1.44, 10.8], [-2.5, 1.44, 14.17], [-1.25, 0.72, 14.17], [-1.25, 0.72, 17.41], [-2.5, 1.44, 17.41], [-2.5, 1.46, 20.76], [-1.25, 0.74, 20.76], [-1.26, 0.76, 24.1], [-2.51, 1.48, 24.1], [-3.74, 3.61, 7.48], [-2.49, 2.89, 7.48], [-2.51, 2.88, 10.8], [-3.76, 3.6, 10.8], [-3.75, 3.61, 14.17], [-2.5, 2.89, 14.17], [-2.5, 2.89, 17.41], [-3.75, 3.61, 17.41], [-3.75, 3.63, 20.76], [-2.5, 2.9, 20.76], [-2.51, 2.93, 24.11], [-3.76, 3.65, 24.1], [-12.49, 1.44, 7.48], [-11.24, 0.72, 7.48], [-11.27, 0.71, 10.8], [-0.01, 1.44, 10.8], [0.0, 1.44, 14.17], [-11.26, 0.72, 14.17], [-11.26, 0.72, 17.41], [0.0, 1.44, 17.41], [-12.5, 1.46, 20.76], [-11.25, 0.74, 20.76], [-11.27, 0.76, 24.12], [-0.01, 1.48, 24.09], [-1.23, 3.61, 7.48], [-12.49, 2.89, 7.48], [-0.01, 2.88, 10.8], [-1.26, 3.6, 10.8], [-1.25, 3.61, 14.17], [0.0, 2.89, 14.17], [0.0, 2.89, 17.41], [-1.25, 3.61, 17.41], [-1.24, 3.63, 20.76], [-12.5, 2.9, 20.76], [-0.01, 2.93, 24.11], [-1.26, 3.65, 24.11], [-7.85, 2.6, 48.37], [-9.93, 0.1, 48.52], [-9.93, 0.36, 45.69], [-7.84, 2.28, 45.59], [-7.85, 2.41, 42.53], [-9.93, 0.25, 42.53], [-9.93, 0.25, 39.55], [-7.85, 2.41, 39.55], [-7.85, 2.41, 36.58], [-9.93, 0.25, 36.58], [-9.93, 0.25, 33.6], [-7.85, 2.41, 33.6], [-7.85, 2.51, 30.45], [-9.93, 0.09, 30.52], [-9.93, 0.41, 27.75], [-7.85, 2.24, 27.63], [-3.68, 2.6, 48.37], [-5.76, 0.1, 48.52], [-5.76, 0.36, 45.69], [-3.67, 2.28, 45.59], [-3.68, 2.41, 42.53], [-5.76, 0.25, 42.53], [-5.76, 0.25, 39.55], [-3.68, 2.41, 39.55], [-3.68, 2.41, 36.58], [-5.76, 0.25, 36.58], [-5.76, 0.25, 33.6], [-3.68, 2.41, 33.6], [-3.68, 2.51, 30.45], [-5.76, 0.09, 30.51], [-5.76, 0.41, 27.75], [-3.68, 2.24, 27.62], [-12.02, 2.6, 48.37], [-1.59, 0.1, 48.52], [-1.59, 0.36, 45.69], [-12.02, 2.28, 45.59], [-12.02, 2.41, 42.53], [-1.59, 0.25, 42.53], [-1.59, 0.25, 39.55], [-12.02, 2.41, 39.55], [-12.02, 2.41, 36.58], [-1.59, 0.25, 36.58], [-1.59, 0.25, 33.6], [-12.02, 2.41, 33.6], [-12.02, 2.51, 30.45], [-1.59, 0.09, 30.51], [-1.59, 0.41, 27.75], [-12.02, 2.24, 27.62]], "relaxed_positions_A": [[-9.99, 1.44, 7.48], [-8.74, 0.72, 7.48], [-8.77, 0.71, 10.8], [-10.02, 1.44, 10.8], [-10.01, 1.44, 14.17], [-8.76, 0.72, 14.17], [-8.76, 0.72, 17.41], [-10.01, 1.44, 17.41], [-10.01, 1.46, 20.74], [-8.76, 0.74, 20.74], [-8.76, 0.75, 24.06], [-10.01, 1.47, 24.08], [-11.24, 3.61, 7.48], [-9.99, 2.89, 7.48], [-10.02, 2.88, 10.8], [-11.27, 3.6, 10.8], [-11.26, 3.61, 14.17], [-10.01, 2.89, 14.17], [-10.01, 2.89, 17.41], [-11.26, 3.61, 17.41], [-11.26, 3.63, 20.74], [-10.01, 2.91, 20.74], [-10.01, 2.92, 24.07], [-11.26, 3.64, 24.06], [-7.49, 1.44, 7.48], [-6.24, 0.72, 7.48], [-6.27, 0.71, 10.8], [-7.52, 1.44, 10.8], [-7.51, 1.44, 14.17], [-6.26, 0.72, 14.17], [-6.26, 0.72, 17.41], [-7.51, 1.44, 17.41], [-7.51, 1.46, 20.74], [-6.25, 0.74, 20.74], [-6.26, 0.75, 24.06], [-7.51, 1.47, 24.04], [-8.74, 3.61, 7.48], [-7.49, 2.89, 7.48], [-7.52, 2.88, 10.8], [-8.77, 3.6, 10.8], [-8.76, 3.61, 14.17], [-7.51, 2.89, 14.17], [-7.51, 2.89, 17.41], [-8.76, 3.61, 17.41], [-8.76, 3.63, 20.74], [-7.51, 2.91, 20.74], [-7.51, 2.92, 24.06], [-8.76, 3.64, 24.06], [-4.99, 1.44, 7.48], [-3.74, 0.72, 7.48], [-3.76, 0.71, 10.8], [-5.01, 1.44, 10.8], [-5.0, 1.44, 14.17], [-3.75, 0.72, 14.17], [-3.75, 0.72, 17.41], [-5.0, 1.44, 17.41], [-5.0, 1.46, 20.74], [-3.75, 0.74, 20.74], [-3.75, 0.75, 24.06], [-5.0, 1.47, 24.06], [-6.24, 3.61, 7.48], [-4.99, 2.89, 7.48], [-5.01, 2.88, 10.8], [-6.27, 3.6, 10.8], [-6.26, 3.61, 14.17], [-5.0, 2.89, 14.17], [-5.0, 2.89, 17.41], [-6.26, 3.61, 17.41], [-6.25, 3.63, 20.74], [-5.0, 2.91, 20.74], [-5.0, 2.92, 24.07], [-6.26, 3.64, 24.07], [-2.49, 1.44, 7.48], [-1.23, 0.72, 7.48], [-1.26, 0.71, 10.8], [-2.51, 1.44, 10.8], [-2.5, 1.44, 14.17], [-1.25, 0.72, 14.17], [-1.25, 0.72, 17.41], [-2.5, 1.44, 17.41], [-2.5, 1.46, 20.74], [-1.25, 0.74, 20.74], [-1.25, 0.75, 24.06], [-2.5, 1.47, 24.06], [-3.74, 3.61, 7.48], [-2.49, 2.89, 7.48], [-2.51, 2.88, 10.8], [-3.76, 3.6, 10.8], [-3.75, 3.61, 14.17], [-2.5, 2.89, 14.17], [-2.5, 2.89, 17.41], [-3.75, 3.61, 17.41], [-3.75, 3.63, 20.74], [-2.5, 2.91, 20.74], [-2.5, 2.92, 24.06], [-3.75, 3.64, 24.06], [-12.49, 1.44, 7.48], [-11.24, 0.72, 7.48], [-11.27, 0.71, 10.8], [-0.01, 1.44, 10.8], [0.0, 1.44, 14.17], [-11.26, 0.72, 14.17], [-11.26, 0.72, 17.41], [0.0, 1.44, 17.41], [-12.51, 1.46, 20.74], [-11.26, 0.74, 20.74], [-11.26, 0.75, 24.06], [0.0, 1.47, 24.04], [-1.23, 3.61, 7.48], [-12.49, 2.89, 7.48], [-0.01, 2.88, 10.8], [-1.26, 3.6, 10.8], [-1.25, 3.61, 14.17], [0.0, 2.89, 14.17], [0.0, 2.89, 17.41], [-1.25, 3.61, 17.41], [-1.25, 3.63, 20.74], [-12.51, 2.91, 20.74], [0.0, 2.92, 24.06], [-1.25, 3.64, 24.07], [-7.85, 2.49, 48.32], [-9.93, -0.0, 48.47], [-9.93, 0.26, 45.64], [-7.84, 2.18, 45.54], [-7.84, 2.31, 42.48], [-9.93, 0.14, 42.48], [-9.93, 0.14, 39.51], [-7.84, 2.31, 39.51], [-7.84, 2.31, 36.53], [-9.93, 0.14, 36.53], [-9.93, 0.14, 33.55], [-7.84, 2.31, 33.55], [-7.85, 2.51, 30.4], [-9.93, 0.11, 30.5], [-9.93, 0.42, 27.75], [-7.85, 2.28, 27.61], [-3.68, 2.49, 48.32], [-5.76, -0.0, 48.47], [-5.76, 0.26, 45.64], [-3.67, 2.18, 45.54], [-3.67, 2.31, 42.48], [-5.76, 0.14, 42.48], [-5.76, 0.14, 39.51], [-3.67, 2.31, 39.51], [-3.67, 2.31, 36.53], [-5.76, 0.14, 36.53], [-5.76, 0.14, 33.55], [-3.67, 2.31, 33.55], [-3.67, 2.51, 30.41], [-5.76, 0.11, 30.5], [-5.76, 0.43, 27.76], [-3.68, 2.28, 27.61], [-12.02, 2.49, 48.32], [-1.59, -0.0, 48.47], [-1.59, 0.26, 45.64], [-12.01, 2.18, 45.54], [-12.01, 2.31, 42.48], [-1.59, 0.14, 42.48], [-1.59, 0.14, 39.51], [-12.01, 2.31, 39.51], [-12.01, 2.31, 36.53], [-1.59, 0.14, 36.53], [-1.59, 0.14, 33.55], [-12.01, 2.31, 33.55], [-12.01, 2.51, 30.4], [-1.59, 0.11, 30.5], [-1.59, 0.43, 27.76], [-12.02, 2.28, 27.61]], "largest_force_eV_per_A": 0.024}, "run_times": ["structure search with the learned potential PET-MAD and D3 (168 atoms): 715 s on 16 vCPUs (AMD EPYC).", "r²SCAN+rVV10 potentials and edges of a bulk crystal in our DFT code, 2 runs (2 to 4 atoms): 3 s each on 16 vCPUs (AMD EPYC).", "HSE06 band edges of a bulk crystal in our DFT code, 2 runs (2 to 4 atoms): 4 to 5 s each on 16 vCPUs (AMD EPYC).", "r²SCAN+rVV10 relaxation of a slab in our DFT code, 3 runs (48 to 168 atoms): 57 to 445 s each on 16 vCPUs (AMD EPYC, Intel Xeon).", "r²SCAN+rVV10 single point of a slab in our DFT code, 3 runs (48 to 168 atoms): 32 to 228 s each on 16 vCPUs (AMD EPYC, Intel Xeon)."]}